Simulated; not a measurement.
{"material": "amorphous Ge₁₃Si₁₃As₇Se₆₇", "family": "chalcogenide glasses", "design": {"Ge": 13, "As": 7, "Sb": 0, "Si": 13, "Ga": 0, "chalcogens": {"Se": 100}}, "nominal_atomic_percent": {"Ge": 13, "Si": 13, "As": 7, "Se": 67.0}, "method": "One small cell of this glass, which a learned potential quenched from the melt. r²SCAN-D3 in the DFT code relaxed the atoms without spin, in a cell whose volume the potential had set, and HSE06 was run on the result. A gap lies between a cell's highest filled and lowest empty levels at Γ. The gap without tail states leaves about four orbitals per hundred atoms out of each band. The formation energy is from the elements' crystals, with no correction. The quench is many orders of magnitude faster than any real melt's, and the glass has no hydrogen or pores, so a deposited film may be denser or lighter. This composition may crystallise or unmix when it is really melted. In tests r²SCAN-D3 lowered the potential's resting cells by 20 to 75 meV/atom, so the potential's structures are approximate.", "check_against_measurements": "None of these values has been checked against measurements.", "atoms_in_the_cell": {"As": 6, "Ge": 10, "Se": 53, "Si": 10}, "shows_crystalline_order": false, "formation_energy_ev_per_atom": -0.226, "r2scan_gap_ev": 1.215, "r2scan_gap_without_tail_states_ev": 1.8, "hse06_gap_ev": 1.742, "hse06_gap_without_tail_states_ev": 2.388, "relaxation": {"converged": true, "steps": 15, "energy_change_ev": -1.265, "largest_force_left_ev_per_angstrom": 0.048}, "structure_from_the_learned_potential": {"cubic_cell_side_angstrom": 13.772, "positions_angstrom": {"As": [[9.746, 4.952, 9.624], [0.249, 2.178, 10.075], [1.575, 9.49, 8.937], [3.464, 11.69, 11.744], [4.022, 0.548, 7.947], [7.641, 2.266, 9.73]], "Ge": [[0.785, 6.643, 7.134], [6.761, 7.839, 6.448], [2.494, 9.519, 12.429], [5.85, 11.237, 7.13], [13.645, 1.55, 0.208], [9.249, 7.131, 3.877], [3.111, 2.098, 1.315], [11.798, 13.17, 11.561], [1.371, 3.059, 7.3], [11.546, 11.368, 8.434]], "Se": [[9.08, 7.359, 6.254], [8.634, 3.622, 7.801], [8.965, 3.205, 0.936], [2.249, 3.424, 9.46], [10.886, 11.45, 12.95], [13.652, 6.211, 9.339], [2.994, 0.31, 2.923], [6.434, 11.025, 4.828], [10.888, 5.415, 3.436], [11.774, 1.594, 12.476], [12.967, 2.37, 7.886], [5.634, 3.616, 9.784], [7.623, 10.834, 0.715], [3.384, 8.431, 0.568], [1.162, 5.602, 13.071], [1.153, 11.026, 3.602], [6.369, 9.249, 8.313], [4.301, 12.463, 0.103], [9.946, 10.707, 6.797], [1.991, 1.943, 12.994], [10.701, 13.335, 9.475], [3.608, 11.978, 7.42], [5.56, 5.791, 6.813], [9.709, 9.087, 2.897], [2.677, 1.44, 6.164], [13.707, 13.05, 0.931], [5.729, 8.805, 4.526], [0.345, 6.885, 2.446], [8.781, 2.437, 4.38], [5.681, 10.846, 11.146], [9.947, 13.508, 2.003], [12.585, 10.644, 3.673], [2.786, 8.133, 10.536], [7.792, 13.743, 12.469], [12.676, 8.02, 6.562], [6.132, 0.834, 6.766], [1.261, 13.772, 9.693], [10.188, 12.711, 5.592], [2.57, 8.233, 7.12], [13.523, 11.818, 7.161], [7.375, 5.817, 3.135], [13.255, 0.517, 4.424], [6.331, 0.674, 2.213], [7.249, 12.963, 8.012], [5.43, 2.238, 0.699], [0.22, 9.328, 13.162], [8.965, 3.465, 11.332], [11.615, 9.528, 9.984], [7.971, 6.599, 9.674], [0.302, 12.398, 11.334], [2.777, 4.147, 2.485], [13.04, 3.269, 1.785], [1.295, 4.85, 5.718]], "Si": [[8.999, 4.23, 2.975], [9.083, 12.493, 0.127], [1.246, 7.581, 0.474], [0.876, 4.882, 1.447], [8.484, 1.472, 2.329], [6.371, 12.003, 12.992], [12.409, 12.32, 5.22], [13.138, 8.369, 8.786], [0.889, 13.222, 2.976], [6.855, 5.017, 8.489]]}}, "structure_relaxed_by_dft": {"cubic_cell_side_angstrom": 13.772, "positions_angstrom": {"As": [[10.044, 5.748, 8.968], [13.755, 2.518, 10.134], [1.552, 9.487, 8.791], [3.476, 11.63, 11.76], [4.002, 0.724, 7.706], [8.718, 2.518, 8.991]], "Ge": [[0.438, 6.574, 7.125], [6.535, 7.872, 6.501], [2.497, 9.42, 12.407], [5.735, 11.384, 6.883], [13.7, 1.34, 0.394], [9.258, 7.206, 3.972], [3.152, 2.023, 1.674], [11.844, 13.005, 11.628], [1.226, 3.074, 7.269], [11.343, 11.383, 8.499]], "Se": [[8.889, 7.43, 6.411], [8.83, 4.396, 7.27], [8.928, 3.236, 1.055], [2.12, 3.502, 9.416], [10.926, 11.298, 13.014], [13.498, 6.263, 9.421], [3.06, 0.127, 3.117], [6.406, 10.826, 4.654], [10.848, 5.389, 3.805], [11.894, 1.403, 12.577], [12.828, 2.384, 7.895], [6.453, 3.23, 9.598], [7.653, 10.748, 0.71], [3.45, 8.083, 0.361], [1.064, 5.344, 13.075], [1.254, 10.996, 3.917], [6.158, 9.466, 8.209], [4.343, 12.53, 0.049], [9.764, 10.775, 6.851], [2.104, 1.769, 13.311], [10.497, 13.276, 9.692], [3.523, 12.124, 7.31], [5.328, 5.88, 7.181], [9.761, 9.215, 3.143], [2.623, 1.689, 5.997], [13.749, 12.863, 1.09], [5.504, 8.678, 4.512], [0.336, 6.754, 2.391], [8.879, 2.283, 4.387], [5.638, 10.699, 11.228], [10.016, 13.464, 1.968], [12.659, 10.496, 3.829], [2.706, 8.119, 10.435], [7.868, 13.592, 12.432], [12.388, 8.021, 6.618], [5.897, 0.981, 6.264], [1.361, 0.525, 10.218], [10.174, 12.752, 5.641], [2.298, 8.065, 7.03], [13.37, 11.875, 7.361], [7.405, 5.826, 3.26], [13.211, 0.426, 4.506], [6.455, 0.45, 2.114], [7.172, 13.211, 7.487], [5.457, 2.462, 1.348], [0.231, 9.181, 13.216], [10.218, 3.761, 10.385], [11.541, 9.541, 10.026], [7.953, 6.698, 9.846], [0.252, 12.298, 11.002], [2.689, 4.14, 2.614], [12.949, 3.086, 1.848], [0.99, 4.83, 5.682]], "Si": [[9.018, 4.225, 3.139], [9.131, 12.393, 0.142], [1.258, 7.383, 0.382], [0.793, 4.696, 1.474], [8.537, 1.381, 2.32], [6.377, 11.919, 13.005], [12.366, 12.222, 5.305], [13.084, 8.446, 8.773], [0.928, 13.099, 3.135], [6.958, 5.15, 8.521]]}}, "run_times": ["a learned potential's quench at 0.5 K/ps in LAMMPS, 4 melts to a run, 4 runs (400 atoms): 4,997 to 6,865 s each on 4 vCPUs (AMD EPYC).", "a learned potential's quench of 6 small cells in LAMMPS (79 atoms): 202 s on 4 vCPUs (AMD EPYC).", "r²SCAN-D3 relaxation, 6 runs (79 to 83 atoms): 117 to 340 s each on 16 vCPUs (AMD EPYC, Intel Xeon).", "r²SCAN-D3 single point, 6 runs (79 to 83 atoms): 11 to 34 s each on 16 vCPUs (AMD EPYC, Intel Xeon).", "HSE06 single point, 6 runs (79 to 83 atoms): 31 to 62 s each on 16 vCPUs (AMD EPYC, Intel Xeon)."]}